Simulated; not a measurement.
{"formula": "Mg4P6N12Se", "space_group": "I-43m", "property": "surface energy and band edges", "of": {"face": "(1 0 0)", "terminations": ["2 P, with 2 Mg at 0.61 Å beneath it as cut", "2 Mg, with 4 N at 0.28 Å beneath it as cut"]}, "method": {"name": "r²SCAN on a slab", "program": "dft"}, "notes": ["The cut breaks 5.8 Mg–N (2.06 Å) and 5.8 P–N (1.63 Å) bonds per nm², for the two new faces together.", "The slab's two sides differ, so its energy and stress are their means, and any pair of numbers is in the order of the terminations.", "The slab is bare and stoichiometric. A learned potential (PET-OMat) chose its cut.", "The remaining notes are on the crystal's structure and ground state.", "The gap in r²SCAN is typically 20 to 30% too narrow, by our tests."], "caution": "Some of these results are doubtful; see the notes after them.", "structure": {"cell": {"a": 8.331}, "sites": [["Mg", "8c", 0.177, 0.177, 0.177], ["P", "12d", 0.25, 0.5, 0], ["N", "24g", 0.1436, 0.1436, 0.4202], ["Se", "2a", 0, 0, 0]], "relaxed_in": "r²SCAN", "starting_structure": "a guess, made by putting other elements into another crystal's structure, and relaxing or resizing it with learned potentials", "slab": {"atoms": 115, "thickness_A": 20.8, "surface_cell": {"a": 8.33, "b": 8.33, "gamma": 90.0}}}, "values": {"mean_surface_energy_J_per_m2": null, "ionisation_energy_eV": null, "electron_affinity_eV": null}, "ground_state": {"method": "r²SCAN", "program": "dft", "energy_above_hull_meV_per_atom": 0, "magnetic_order": "none"}, "notes_on_the_results": {"notes": ["As cut, the slab has an electric field inside, from a polar cut or from charge that passes between its sides, and it wasn't relaxed. Another termination of this face needn't have one. Such a field tilts a slab's levels, and makes its energy depend on its thickness. So its figures are unreliable, and none is given as a value."], "on_the_method": {"known_error": "None applies, since it gives no value."}}, "run_times": {"this_property": ["The learned potential PET-OMat, first guess at the structure, which DFT may not use (23 atoms): 10 s on 4 vCPUs (AMD EPYC).", "The learned potential PET-OMat, screening and relaxations of candidate slabs, 4 runs: from 2.0 min (at most 128 atoms, 1 face) to 7.6 min (at most 128 atoms, 6 faces) on 16 vCPUs, summing to 19 min.", "r²SCAN single point, 20 runs: from 18 s (69 atoms, 9 k-points, cell with vacuum) to 7.9 min (138 atoms, 40 k-points, cell with vacuum) on 16 vCPUs, summing to 34 min.", "r²SCAN single point, 4 runs: from 12 s (23 atoms, 54 k-points) to 42 s (69 atoms, 4 k-points, cell with vacuum) on 4 vCPUs (Intel Xeon), summing to 89 s.", "r²SCAN relaxation in a fixed cell, 7 runs (cell with vacuum): from 20 s (69 atoms, 4 k-points, 6 steps) to 6.9 min (138 atoms, 20 k-points, 8 steps) on 16 vCPUs, summing to 15 min.", "r²SCAN single point with band energies, 2 runs (cell with vacuum): 79 s (115 atoms, 9 k-points, bands at 16 k-points) and 2.3 min (138 atoms, 6 k-points, bands at 14 k-points) on 16 vCPUs (AMD EPYC).", "r²SCAN single point with band energies (23 atoms, 3×3×3 k-mesh, bands at 1 k-point): 8 s on 4 vCPUs (Intel Xeon).", "HSE06 single point with band energies (23 atoms, 3×3×3 k-mesh, bands at 2 k-points): 20 s on 16 vCPUs (AMD EPYC).", "HSE06 single point, 3 runs (cell with vacuum): from 78 s (69 atoms, 4 k-points) to 5.0 min (92 atoms, 6 k-points) on 16 vCPUs, summing to 8.7 min.", "Together these used 21 vCPU-hours.", "These runs were for 6 cuts of its faces together."]}}